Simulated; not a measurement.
{"series": "Reactions of Ni(CH2CHCH2)Cp in the gas: exchange at Ni–CH2CHCH2", "what_changes": "the other molecule", "about": "These values are gathered from the members' own records, and the series may have further members that aren't given here. A pair of members is compared in the methods that have both. The methods disagree on it if two put it in opposite orders, each by more than any stated margin, and it's otherwise too close to tell if one is within that margin. Signs are counted likewise. A percentage is null where the mean size is within the margin. Agreement between methods doesn't show that they're right.", "quantities": [{"quantity": "the reaction's enthalpy at 298 K, in kJ/mol", "methods_and_checks": ["Single points in def2-TZVPD in PySCF, on ωB97X-D3(BJ) structures (or in a few cases ωB97X-V's) that the learned potential OrbMol-v2 proposed, with harmonic thermal terms. Each is one reaction of free molecules in the gas, which was listed by rule, and the pair may react faster in another way. Against measurements on small molecules, ωB97M-V missed three of our five marks. Its reaction enthalpies are off by 7 kJ/mol on average (8%) in 27 cases with no transition metal, which passed, and by 20 (24%) in 14 with one, which missed. Its 16 rates of abstraction are off threefold on average, which passed. Its 12 other rates are off twentyfold, and their changes between like cases by 106%, which missed. The worst are its only two of transition metals: Ti(NMe2)4 with NH3 is ten million times too slow, for no known reason, and Fe(CO)4 with H2, which changes spin, 20,000 times too fast. Its 20 activation energies are off by 7 kJ/mol (42%), which missed. In that order CCSD(T), which lacks that Ti case, is off by 6%, 16%, elevenfold, eightfold and 21%. Four more cases have no calculated rate. Nearly all the rates are of silanes and germanes, and none is of Mo, W, Ru, Rh or Ir, nor of an exchange between centres, a silylation, an addition to an oxo or a transfer of O."], "members": [{"member": "Ni(CH2CHCH2)Cp + (CH3)2NNH2 → Ni(CH3N(CH3)NH)Cp + CH3CHCH2 (Cp is cyclopentadienyl, C5H5)", "ωB97M-V": 11.0, "PW6B95-D3(BJ)": 11.2, "PBE0-D3(BJ)": 17.6, "r²SCAN-D4": 24.7}, {"member": "Ni(CH2CHCH2)Cp + (CH3)3CNH2 → Ni((CH3)3CNH)Cp + CH3CHCH2 (Cp is cyclopentadienyl, C5H5) (Ni((CH3)3CNH)Cp as a triplet)", "note": "Its own record has doubts.", "ωB97M-V": 37.3, "PW6B95-D3(BJ)": 34.9, "PBE0-D3(BJ)": 36.7, "r²SCAN-D4": 69.2}, {"member": "Ni(CH2CHCH2)Cp + Al(C2H5)3 → Ni(C2H5)Cp + Al(CH2CHCH2)(C2H5)2 (Cp is cyclopentadienyl, C5H5)", "note": "Its own record has doubts.", "ωB97M-V": 80.2, "PW6B95-D3(BJ)": 76.6, "PBE0-D3(BJ)": 81.9, "r²SCAN-D4": 90.2}, {"member": "Ni(CH2CHCH2)Cp + Al(CH3)2Cl → NiCpCl + Al(CH2CHCH2)(CH3)2 (Cp is cyclopentadienyl, C5H5) (NiCpCl as a triplet)", "note": "Its own record has doubts.", "ωB97M-V": 82.0, "PW6B95-D3(BJ)": 77.6, "PBE0-D3(BJ)": 77.0, "r²SCAN-D4": 117.7}, {"member": "Ni(CH2CHCH2)Cp + Al(CH3)3 → Ni(CH3)Cp + Al(CH2CHCH2)(CH3)2 (Cp is cyclopentadienyl, C5H5) (Ni(CH3)Cp as a triplet)", "note": "Its own record has doubts.", "ωB97M-V": 96.7, "PW6B95-D3(BJ)": 95.2, "PBE0-D3(BJ)": 93.3, "r²SCAN-D4": 135.4}, {"member": "Ni(CH2CHCH2)Cp + Al(N(CH3)2)3 → Ni(N(CH3)2)Cp + Al(CH2CHCH2)(N(CH3)2)2 (Cp is cyclopentadienyl, C5H5) (Ni(N(CH3)2)Cp as a triplet)", "note": "Its own record has doubts.", "ωB97M-V": 116.0, "PW6B95-D3(BJ)": 113.5, "PBE0-D3(BJ)": 106.8, "r²SCAN-D4": 142.1}, {"member": "Ni(CH2CHCH2)Cp + AlCl3 → NiCpCl + Al(CH2CHCH2)Cl2 (Cp is cyclopentadienyl, C5H5) (NiCpCl as a triplet)", "note": "Its own record has doubts.", "ωB97M-V": 59.2, "PW6B95-D3(BJ)": 56.5, "PBE0-D3(BJ)": 54.9, "r²SCAN-D4": 98.8}, {"member": "Ni(CH2CHCH2)Cp + AlH(CH3)2 → NiHCp + Al(CH2CHCH2)(CH3)2 (Cp is cyclopentadienyl, C5H5) (NiHCp as a triplet)", "note": "Its own record has doubts.", "ωB97M-V": 75.6, "PW6B95-D3(BJ)": 76.4, "PBE0-D3(BJ)": 73.1, "r²SCAN-D4": 114.0}, {"member": "Ni(CH2CHCH2)Cp + AlH3 → NiHCp + AlH2(CH2CHCH2) (Cp is cyclopentadienyl, C5H5) (NiHCp as a triplet)", "note": "Its own record has doubts.", "ωB97M-V": 69.2, "PW6B95-D3(BJ)": 67.4, "PBE0-D3(BJ)": 64.1, "r²SCAN-D4": 103.9}, {"member": "Ni(CH2CHCH2)Cp + AlI3 → NiCpI + Al(CH2CHCH2)I2 (Cp is cyclopentadienyl, C5H5) (NiCpI as a triplet)", "note": "Its own record has doubts.", "ωB97M-V": 28.2, "PW6B95-D3(BJ)": 27.5, "PBE0-D3(BJ)": 26.2, "r²SCAN-D4": 65.9}, {"member": "Ni(CH2CHCH2)Cp + BCl3 → NiCpCl + BCl2CH2CHCH2 (Cp is cyclopentadienyl, C5H5) (NiCpCl as a triplet)", "note": "Its own record has doubts.", "ωB97M-V": -16.5, "PW6B95-D3(BJ)": -13.8, "PBE0-D3(BJ)": -15.4, "r²SCAN-D4": 28.5}, {"member": "Ni(CH2CHCH2)Cp + BH3 → NiHCp + BH2CH2CHCH2 (Cp is cyclopentadienyl, C5H5) (NiHCp as a triplet)", "note": "Its own record has doubts.", "ωB97M-V": 72.7, "PW6B95-D3(BJ)": 72.5, "PBE0-D3(BJ)": 67.4, "r²SCAN-D4": 112.5}, {"member": "Ni(CH2CHCH2)Cp + CH3C(O)OH → Ni(CH3C(O)O)Cp + CH3CHCH2 (Cp is cyclopentadienyl, C5H5) (Ni(CH3C(O)O)Cp as a triplet)", "note": "Its own record has doubts.", "ωB97M-V": -54.6, "PW6B95-D3(BJ)": -55.0, "PBE0-D3(BJ)": -47.5, "r²SCAN-D4": -8.5}, {"member": "Ni(CH2CHCH2)Cp + CH3CH(CH3)OH → Ni(CH3CH(CH3)O)Cp + CH3CHCH2 (Cp is cyclopentadienyl, C5H5) (Ni(CH3CH(CH3)O)Cp as a triplet)", "note": "Its own record has doubts.", "ωB97M-V": 7.8, "PW6B95-D3(BJ)": 6.2, "PBE0-D3(BJ)": 9.6, "r²SCAN-D4": 40.3}, {"member": "Ni(CH2CHCH2)Cp + CH3CH2OH → Ni(CH3CH2O)Cp + CH3CHCH2 (Cp is cyclopentadienyl, C5H5) (Ni(CH3CH2O)Cp as a triplet)", "note": "Its own record has doubts.", "ωB97M-V": 9.6, "PW6B95-D3(BJ)": 7.1, "PBE0-D3(BJ)": 10.7, "r²SCAN-D4": 41.6}, {"member": "Ni(CH2CHCH2)Cp + CH3OH → Ni(CH3O)Cp + CH3CHCH2 (Cp is cyclopentadienyl, C5H5) (Ni(CH3O)Cp as a triplet)", "note": "Its own record has doubts.", "ωB97M-V": 13.4, "PW6B95-D3(BJ)": 10.5, "PBE0-D3(BJ)": 14.1, "r²SCAN-D4": 45.5}, {"member": "Ni(CH2CHCH2)Cp + CH3SH → Ni(CH3S)Cp + CH3CHCH2 (Cp is cyclopentadienyl, C5H5) (Ni(CH3S)Cp as a triplet)", "note": "Its own record has doubts.", "ωB97M-V": -14.4, "PW6B95-D3(BJ)": -20.1, "PBE0-D3(BJ)": -21.4, "r²SCAN-D4": 12.0}, {"member": "Ni(CH2CHCH2)Cp + Ga(CH3)3 → Ni(CH3)Cp + Ga(CH2CHCH2)(CH3)2 (Cp is cyclopentadienyl, C5H5) (Ni(CH3)Cp as a triplet)", "note": "Its own record has doubts.", "ωB97M-V": 105.4, "PW6B95-D3(BJ)": 107.1, "PBE0-D3(BJ)": 104.1, "r²SCAN-D4": 146.6}, {"member": "Ni(CH2CHCH2)Cp + GeH4 → NiHCp + GeH3CH2CHCH2 (Cp is cyclopentadienyl, C5H5) (NiHCp as a triplet)", "note": "Its own record has doubts.", "ωB97M-V": 105.1, "PW6B95-D3(BJ)": 110.4, "PBE0-D3(BJ)": 105.5, "r²SCAN-D4": 152.7}, {"member": "Ni(CH2CHCH2)Cp + H2O2 → Ni(OOH)Cp + CH3CHCH2 (Cp is cyclopentadienyl, C5H5) (Ni(OOH)Cp as a triplet)", "note": "Its own record has doubts.", "ωB97M-V": 0.6, "PW6B95-D3(BJ)": -1.1, "PBE0-D3(BJ)": 6.0, "r²SCAN-D4": 31.4}, {"member": "Ni(CH2CHCH2)Cp + HBr → NiCpBr + CH3CHCH2 (Cp is cyclopentadienyl, C5H5) (NiCpBr as a triplet)", "note": "Its own record has doubts.", "ωB97M-V": -90.0, "PW6B95-D3(BJ)": -93.6, "PBE0-D3(BJ)": -91.4, "r²SCAN-D4": -49.9}, {"member": "Ni(CH2CHCH2)Cp + HCOOH → Ni(HCOO)Cp + CH3CHCH2 (Cp is cyclopentadienyl, C5H5) (Ni(HCOO)Cp as a triplet)", "note": "Its own record has doubts.", "ωB97M-V": -53.5, "PW6B95-D3(BJ)": -54.0, "PBE0-D3(BJ)": -46.4, "r²SCAN-D4": -7.0}, {"member": "Ni(CH2CHCH2)Cp + HCl → NiCpCl + CH3CHCH2 (Cp is cyclopentadienyl, C5H5) (NiCpCl as a triplet)", "note": "Its own record has doubts.", "ωB97M-V": -75.2, "PW6B95-D3(BJ)": -78.1, "PBE0-D3(BJ)": -75.2, "r²SCAN-D4": -35.5}, {"member": "Ni(CH2CHCH2)Cp + HI → NiCpI + CH3CHCH2 (Cp is cyclopentadienyl, C5H5) (NiCpI as a triplet)", "note": "Its own record has doubts.", "ωB97M-V": -94.1, "PW6B95-D3(BJ)": -99.7, "PBE0-D3(BJ)": -98.4, "r²SCAN-D4": -57.6}, {"member": "Ni(CH2CHCH2)Cp + HN(CH3)2 → Ni(N(CH3)2)Cp + CH3CHCH2 (Cp is cyclopentadienyl, C5H5) (Ni(N(CH3)2)Cp as a triplet)", "note": "Its own record has doubts.", "ωB97M-V": 37.6, "PW6B95-D3(BJ)": 34.3, "PBE0-D3(BJ)": 34.0, "r²SCAN-D4": 64.1}, {"member": "Ni(CH2CHCH2)Cp + In(CH3)3 → Ni(CH3)Cp + In(CH2CHCH2)(CH3)2 (Cp is cyclopentadienyl, C5H5) (Ni(CH3)Cp as a triplet)", "note": "Its own record has doubts.", "ωB97M-V": 102.9, "PW6B95-D3(BJ)": 103.8, "PBE0-D3(BJ)": 101.2, "r²SCAN-D4": 142.7}, {"member": "Ni(CH2CHCH2)Cp + N2H4 → Ni(NH2NH)Cp + CH3CHCH2 (Cp is cyclopentadienyl, C5H5)", "note": "Its own record has doubts.", "ωB97M-V": 21.7, "PW6B95-D3(BJ)": 20.5, "PBE0-D3(BJ)": 27.5, "r²SCAN-D4": 36.5}, {"member": "Ni(CH2CHCH2)Cp + PH3 → Ni(PH2)Cp + CH3CHCH2 (Cp is cyclopentadienyl, C5H5) (Ni(PH2)Cp as a triplet)", "note": "Its own record has doubts.", "ωB97M-V": 35.8, "PW6B95-D3(BJ)": 31.5, "PBE0-D3(BJ)": 27.3, "r²SCAN-D4": 67.4}, {"member": "Ni(CH2CHCH2)Cp + Si2Cl6 → Ni(SiCl3)Cp + SiCl3CH2CHCH2 (Cp is cyclopentadienyl, C5H5) (Ni(SiCl3)Cp as a triplet)", "note": "Its own record has doubts.", "ωB97M-V": 8.8, "PW6B95-D3(BJ)": 18.7, "PBE0-D3(BJ)": 15.4, "r²SCAN-D4": 53.3}, {"member": "Ni(CH2CHCH2)Cp + Si2H6 → Ni(SiH3)Cp + SiH3CH2CHCH2 (Cp is cyclopentadienyl, C5H5) (Ni(SiH3)Cp as a triplet)", "note": "Its own record has doubts.", "ωB97M-V": 59.7, "PW6B95-D3(BJ)": 66.9, "PBE0-D3(BJ)": 64.4, "r²SCAN-D4": 104.4}, {"member": "Ni(CH2CHCH2)Cp + Si2H6 → NiHCp + CH2CHCH2SiH2SiH3 (Cp is cyclopentadienyl, C5H5) (NiHCp as a triplet)", "note": "Its own record has doubts.", "ωB97M-V": 92.4, "PW6B95-D3(BJ)": 98.7, "PBE0-D3(BJ)": 93.0, "r²SCAN-D4": 140.5}, {"member": "Ni(CH2CHCH2)Cp + SiCl(CH3)3 → NiCpCl + Si(CH2CHCH2)(CH3)3 (Cp is cyclopentadienyl, C5H5) (NiCpCl as a triplet)", "note": "Its own record has doubts.", "ωB97M-V": 33.1, "PW6B95-D3(BJ)": 33.8, "PBE0-D3(BJ)": 31.4, "r²SCAN-D4": 75.0}, {"member": "Ni(CH2CHCH2)Cp + SiCl4 → NiCpCl + SiCl3CH2CHCH2 (Cp is cyclopentadienyl, C5H5) (NiCpCl as a triplet)", "note": "Its own record has doubts.", "ωB97M-V": -7.1, "PW6B95-D3(BJ)": -6.0, "PBE0-D3(BJ)": -9.0, "r²SCAN-D4": 35.9}, {"member": "Ni(CH2CHCH2)Cp + SiF4 → NiCpF + SiF3CH2CHCH2 (Cp is cyclopentadienyl, C5H5) (NiCpF as a triplet)", "note": "Its own record has doubts.", "ωB97M-V": 110.8, "PW6B95-D3(BJ)": 113.8, "PBE0-D3(BJ)": 110.0, "r²SCAN-D4": 160.3}, {"member": "Ni(CH2CHCH2)Cp + SiH(CH3)3 → NiHCp + Si(CH2CHCH2)(CH3)3 (Cp is cyclopentadienyl, C5H5) (NiHCp as a triplet)", "note": "Its own record has doubts.", "ωB97M-V": 83.3, "PW6B95-D3(BJ)": 91.6, "PBE0-D3(BJ)": 84.9, "r²SCAN-D4": 131.2}, {"member": "Ni(CH2CHCH2)Cp + SiH2Cl2 → Ni(SiHCl2)Cp + CH3CHCH2 (Cp is cyclopentadienyl, C5H5)", "note": "Its own record has doubts.", "ωB97M-V": 39.5, "PW6B95-D3(BJ)": 36.8, "PBE0-D3(BJ)": 41.0, "r²SCAN-D4": 52.7}, {"member": "Ni(CH2CHCH2)Cp + SiH2Cl2 → NiCpCl + SiH2ClCH2CHCH2 (Cp is cyclopentadienyl, C5H5) (NiCpCl as a triplet)", "note": "Its own record has doubts.", "ωB97M-V": 10.2, "PW6B95-D3(BJ)": 10.7, "PBE0-D3(BJ)": 8.0, "r²SCAN-D4": 52.0}, {"member": "Ni(CH2CHCH2)Cp + SiH2Cl2 → NiHCp + SiHCl2CH2CHCH2 (Cp is cyclopentadienyl, C5H5) (NiHCp as a triplet)", "note": "Its own record has doubts.", "ωB97M-V": 74.1, "PW6B95-D3(BJ)": 81.4, "PBE0-D3(BJ)": 75.0, "r²SCAN-D4": 121.6}, {"member": "Ni(CH2CHCH2)Cp + SiH2I2 → NiCpI + SiH2ICH2CHCH2 (Cp is cyclopentadienyl, C5H5) (NiCpI as a triplet)", "note": "Its own record has doubts.", "ωB97M-V": -28.3, "PW6B95-D3(BJ)": -26.5, "PBE0-D3(BJ)": -28.3, "r²SCAN-D4": 11.8}, {"member": "Ni(CH2CHCH2)Cp + SiH3N(CH3)2 → Ni(N(CH3)2)Cp + SiH3CH2CHCH2 (Cp is cyclopentadienyl, C5H5) (Ni(N(CH3)2)Cp as a triplet)", "note": "Its own record has doubts.", "ωB97M-V": 87.4, "PW6B95-D3(BJ)": 84.7, "PBE0-D3(BJ)": 79.2, "r²SCAN-D4": 112.6}, {"member": "Ni(CH2CHCH2)Cp + SiH4 → Ni(SiH3)Cp + CH3CHCH2 (Cp is cyclopentadienyl, C5H5) (Ni(SiH3)Cp as a triplet)", "note": "Its own record has doubts.", "ωB97M-V": 63.1, "PW6B95-D3(BJ)": 61.4, "PBE0-D3(BJ)": 55.0, "r²SCAN-D4": 99.1}, {"member": "Ni(CH2CHCH2)Cp + SiHCl3 → Ni(SiCl3)Cp + CH3CHCH2 (Cp is cyclopentadienyl, C5H5) (Ni(SiCl3)Cp as a triplet)", "note": "Its own record has doubts.", "ωB97M-V": 35.7, "PW6B95-D3(BJ)": 33.7, "PBE0-D3(BJ)": 28.1, "r²SCAN-D4": 71.4}, {"member": "Ni(CH2CHCH2)Cp + TiCl4 → NiCpCl + Ti(CH2CHCH2)Cl3 (Cp is cyclopentadienyl, C5H5) (NiCpCl as a triplet)", "note": "Its own record has doubts.", "ωB97M-V": 44.8, "PW6B95-D3(BJ)": 46.2, "PBE0-D3(BJ)": 47.4, "r²SCAN-D4": 96.0}, {"member": "Ni(CH2CHCH2)Cp + Zn(C2H5)2 → Ni(C2H5)Cp + Zn(CH2CHCH2)(C2H5) (Cp is cyclopentadienyl, C5H5)", "note": "Its own record has doubts.", "ωB97M-V": 93.7, "PW6B95-D3(BJ)": 94.4, "PBE0-D3(BJ)": 97.0, "r²SCAN-D4": 108.8}], "agreement": {"margin": 4.0, "all methods": {"on_each_member's_sign": {"agree": 39, "disagree": 4, "too_close_to_tell": 1}, "on_each_pair's_order": {"agree": 840, "disagree": 41, "too_close_to_tell": 65}}, "PW6B95-D3(BJ) against ωB97M-V": {"on_each_member's_sign": {"agree": 43, "disagree": 0, "too_close_to_tell": 1}, "on_each_pair's_order": {"agree": 885, "disagree": 3, "too_close_to_tell": 58}, "mean_difference": -0.12, "mean_absolute_difference_as_percent_of_the_mean_size": 5.1, "mean_absolute_difference_in_changes_between_members_as_percent_of_their_mean_size": 6.4}, "PBE0-D3(BJ) against ωB97M-V": {"on_each_member's_sign": {"agree": 43, "disagree": 0, "too_close_to_tell": 1}, "on_each_pair's_order": {"agree": 883, "disagree": 1, "too_close_to_tell": 62}, "mean_difference": -0.798, "mean_absolute_difference_as_percent_of_the_mean_size": 6.4, "mean_absolute_difference_in_changes_between_members_as_percent_of_their_mean_size": 8.1}, "r²SCAN-D4 against ωB97M-V": {"on_each_member's_sign": {"agree": 39, "disagree": 4, "too_close_to_tell": 1}, "on_each_pair's_order": {"agree": 851, "disagree": 31, "too_close_to_tell": 64}, "mean_difference": 35.9, "mean_absolute_difference_as_percent_of_the_mean_size": 64.8, "mean_absolute_difference_in_changes_between_members_as_percent_of_their_mean_size": 18.5}}}, {"quantity": "the enthalpy of the fastest path's highest saddle over the free reactants at 298 K, in kJ/mol", "methods_and_checks": ["Single points in def2-TZVPD in PySCF, on ωB97X-D3(BJ) structures (or in a few cases ωB97X-V's) that the learned potential OrbMol-v2 proposed, with harmonic thermal terms. Each is one reaction of free molecules in the gas, which was listed by rule, and the pair may react faster in another way. Against measurements on small molecules, ωB97M-V missed three of our five marks. Its reaction enthalpies are off by 7 kJ/mol on average (8%) in 27 cases with no transition metal, which passed, and by 20 (24%) in 14 with one, which missed. Its 16 rates of abstraction are off threefold on average, which passed. Its 12 other rates are off twentyfold, and their changes between like cases by 106%, which missed. The worst are its only two of transition metals: Ti(NMe2)4 with NH3 is ten million times too slow, for no known reason, and Fe(CO)4 with H2, which changes spin, 20,000 times too fast. Its 20 activation energies are off by 7 kJ/mol (42%), which missed. In that order CCSD(T), which lacks that Ti case, is off by 6%, 16%, elevenfold, eightfold and 21%. Four more cases have no calculated rate. Nearly all the rates are of silanes and germanes, and none is of Mo, W, Ru, Rh or Ir, nor of an exchange between centres, a silylation, an addition to an oxo or a transfer of O."], "members": [{"member": "Ni(CH2CHCH2)Cp + (CH3)2NNH2 → Ni(CH3N(CH3)NH)Cp + CH3CHCH2 (Cp is cyclopentadienyl, C5H5)", "ωB97M-V": 74.6, "PW6B95-D3(BJ)": 75.9, "PBE0-D3(BJ)": 61.1, "r²SCAN-D4": 52.1}, {"member": "Ni(CH2CHCH2)Cp + (CH3)3CNH2 → Ni((CH3)3CNH)Cp + CH3CHCH2 (Cp is cyclopentadienyl, C5H5) (Ni((CH3)3CNH)Cp as a triplet)", "note": "Its own record has doubts.", "ωB97M-V": 88.6, "PW6B95-D3(BJ)": 88.5, "PBE0-D3(BJ)": 72.8, "r²SCAN-D4": 99.7}, {"member": "Ni(CH2CHCH2)Cp + AlH3 → NiHCp + AlH2(CH2CHCH2) (Cp is cyclopentadienyl, C5H5) (NiHCp as a triplet)", "note": "Its own record has doubts.", "ωB97M-V": -53.8, "PW6B95-D3(BJ)": -57.5, "PBE0-D3(BJ)": -64.3, "r²SCAN-D4": -31.0}, {"member": "Ni(CH2CHCH2)Cp + BCl3 → NiCpCl + BCl2CH2CHCH2 (Cp is cyclopentadienyl, C5H5) (NiCpCl as a triplet)", "note": "Its own record has doubts.", "ωB97M-V": 30.3, "PW6B95-D3(BJ)": 33.9, "PBE0-D3(BJ)": 27.1, "r²SCAN-D4": 48.3}, {"member": "Ni(CH2CHCH2)Cp + CH3C(O)OH → Ni(CH3C(O)O)Cp + CH3CHCH2 (Cp is cyclopentadienyl, C5H5) (Ni(CH3C(O)O)Cp as a triplet)", "note": "Its own record has doubts.", "ωB97M-V": 28.9, "PW6B95-D3(BJ)": 32.4, "PBE0-D3(BJ)": 21.9, "r²SCAN-D4": 37.5}, {"member": "Ni(CH2CHCH2)Cp + CH3CH(CH3)OH → Ni(CH3CH(CH3)O)Cp + CH3CHCH2 (Cp is cyclopentadienyl, C5H5) (Ni(CH3CH(CH3)O)Cp as a triplet)", "note": "Its own record has doubts.", "ωB97M-V": 57.7, "PW6B95-D3(BJ)": 60.5, "PBE0-D3(BJ)": 46.1, "r²SCAN-D4": 72.0}, {"member": "Ni(CH2CHCH2)Cp + CH3CH2OH → Ni(CH3CH2O)Cp + CH3CHCH2 (Cp is cyclopentadienyl, C5H5) (Ni(CH3CH2O)Cp as a triplet)", "note": "Its own record has doubts.", "ωB97M-V": 56.6, "PW6B95-D3(BJ)": 58.2, "PBE0-D3(BJ)": 44.2, "r²SCAN-D4": 69.9}, {"member": "Ni(CH2CHCH2)Cp + CH3OH → Ni(CH3O)Cp + CH3CHCH2 (Cp is cyclopentadienyl, C5H5) (Ni(CH3O)Cp as a triplet)", "note": "Its own record has doubts.", "ωB97M-V": 59.8, "PW6B95-D3(BJ)": 61.6, "PBE0-D3(BJ)": 47.4, "r²SCAN-D4": 73.2}, {"member": "Ni(CH2CHCH2)Cp + CH3SH → Ni(CH3S)Cp + CH3CHCH2 (Cp is cyclopentadienyl, C5H5) (Ni(CH3S)Cp as a triplet)", "note": "Its own record has doubts.", "ωB97M-V": 64.6, "PW6B95-D3(BJ)": 57.6, "PBE0-D3(BJ)": 36.4, "r²SCAN-D4": 65.4}, {"member": "Ni(CH2CHCH2)Cp + H2O2 → Ni(OOH)Cp + CH3CHCH2 (Cp is cyclopentadienyl, C5H5) (Ni(OOH)Cp as a triplet)", "note": "Its own record has doubts.", "ωB97M-V": 59.1, "PW6B95-D3(BJ)": 62.6, "PBE0-D3(BJ)": 48.8, "r²SCAN-D4": 68.5}, {"member": "Ni(CH2CHCH2)Cp + HBr → NiCpBr + CH3CHCH2 (Cp is cyclopentadienyl, C5H5) (NiCpBr as a triplet)", "note": "Its own record has doubts.", "ωB97M-V": 62.6, "PW6B95-D3(BJ)": 58.8, "PBE0-D3(BJ)": 55.0, "r²SCAN-D4": 79.2}, {"member": "Ni(CH2CHCH2)Cp + HCOOH → Ni(HCOO)Cp + CH3CHCH2 (Cp is cyclopentadienyl, C5H5) (Ni(HCOO)Cp as a triplet)", "note": "Its own record has doubts.", "ωB97M-V": 29.8, "PW6B95-D3(BJ)": 32.6, "PBE0-D3(BJ)": 22.3, "r²SCAN-D4": 37.9}, {"member": "Ni(CH2CHCH2)Cp + HCl → NiCpCl + CH3CHCH2 (Cp is cyclopentadienyl, C5H5) (NiCpCl as a triplet)", "note": "Its own record has doubts.", "ωB97M-V": 73.8, "PW6B95-D3(BJ)": 71.2, "PBE0-D3(BJ)": 63.3, "r²SCAN-D4": 99.5}, {"member": "Ni(CH2CHCH2)Cp + HI → NiCpI + CH3CHCH2 (Cp is cyclopentadienyl, C5H5) (NiCpI as a triplet)", "note": "Its own record has doubts.", "ωB97M-V": 62.5, "PW6B95-D3(BJ)": 57.5, "PBE0-D3(BJ)": 57.8, "r²SCAN-D4": 85.7}, {"member": "Ni(CH2CHCH2)Cp + HN(CH3)2 → Ni(N(CH3)2)Cp + CH3CHCH2 (Cp is cyclopentadienyl, C5H5) (Ni(N(CH3)2)Cp as a triplet)", "note": "Its own record has doubts.", "ωB97M-V": 85.6, "PW6B95-D3(BJ)": 87.9, "PBE0-D3(BJ)": 68.2, "r²SCAN-D4": 93.2}, {"member": "Ni(CH2CHCH2)Cp + N2H4 → Ni(NH2NH)Cp + CH3CHCH2 (Cp is cyclopentadienyl, C5H5)", "note": "Its own record has doubts.", "ωB97M-V": 75.1, "PW6B95-D3(BJ)": 74.7, "PBE0-D3(BJ)": 58.0, "r²SCAN-D4": 46.4}, {"member": "Ni(CH2CHCH2)Cp + PH3 → Ni(PH2)Cp + CH3CHCH2 (Cp is cyclopentadienyl, C5H5) (Ni(PH2)Cp as a triplet)", "note": "Its own record has doubts.", "ωB97M-V": 80.1, "PW6B95-D3(BJ)": 71.0, "PBE0-D3(BJ)": 48.5, "r²SCAN-D4": 43.6}, {"member": "Ni(CH2CHCH2)Cp + Si2Cl6 → Ni(SiCl3)Cp + SiCl3CH2CHCH2 (Cp is cyclopentadienyl, C5H5) (Ni(SiCl3)Cp as a triplet)", "note": "Its own record has doubts.", "ωB97M-V": 79.1, "PW6B95-D3(BJ)": 83.3, "PBE0-D3(BJ)": 84.4, "r²SCAN-D4": 132.9}, {"member": "Ni(CH2CHCH2)Cp + Si2H6 → Ni(SiH3)Cp + SiH3CH2CHCH2 (Cp is cyclopentadienyl, C5H5) (Ni(SiH3)Cp as a triplet)", "note": "Its own record has doubts.", "ωB97M-V": 46.9, "PW6B95-D3(BJ)": 52.5, "PBE0-D3(BJ)": 51.3, "r²SCAN-D4": 52.3}, {"member": "Ni(CH2CHCH2)Cp + Si2H6 → NiHCp + CH2CHCH2SiH2SiH3 (Cp is cyclopentadienyl, C5H5) (NiHCp as a triplet)", "note": "Its own record has doubts.", "ωB97M-V": 89.9, "PW6B95-D3(BJ)": 94.7, "PBE0-D3(BJ)": 87.6, "r²SCAN-D4": 97.7}, {"member": "Ni(CH2CHCH2)Cp + SiCl4 → NiCpCl + SiCl3CH2CHCH2 (Cp is cyclopentadienyl, C5H5) (NiCpCl as a triplet)", "note": "Its own record has doubts.", "ωB97M-V": 112.6, "PW6B95-D3(BJ)": 104.1, "PBE0-D3(BJ)": 101.8, "r²SCAN-D4": 140.0}, {"member": "Ni(CH2CHCH2)Cp + SiF4 → NiCpF + SiF3CH2CHCH2 (Cp is cyclopentadienyl, C5H5) (NiCpF as a triplet)", "note": "Its own record has doubts.", "ωB97M-V": 93.5, "PW6B95-D3(BJ)": 91.3, "PBE0-D3(BJ)": 91.2, "r²SCAN-D4": 123.1}, {"member": "Ni(CH2CHCH2)Cp + SiH(CH3)3 → NiHCp + Si(CH2CHCH2)(CH3)3 (Cp is cyclopentadienyl, C5H5) (NiHCp as a triplet)", "note": "Its own record has doubts.", "ωB97M-V": 99.7, "PW6B95-D3(BJ)": 108.6, "PBE0-D3(BJ)": 104.2, "r²SCAN-D4": 114.4}, {"member": "Ni(CH2CHCH2)Cp + SiH2Cl2 → Ni(SiHCl2)Cp + CH3CHCH2 (Cp is cyclopentadienyl, C5H5)", "note": "Its own record has doubts.", "ωB97M-V": 54.4, "PW6B95-D3(BJ)": 59.0, "PBE0-D3(BJ)": 44.4, "r²SCAN-D4": 32.8}, {"member": "Ni(CH2CHCH2)Cp + SiH2Cl2 → NiCpCl + SiH2ClCH2CHCH2 (Cp is cyclopentadienyl, C5H5) (NiCpCl as a triplet)", "note": "Its own record has doubts.", "ωB97M-V": 80.1, "PW6B95-D3(BJ)": 72.0, "PBE0-D3(BJ)": 67.1, "r²SCAN-D4": 104.4}, {"member": "Ni(CH2CHCH2)Cp + SiH2Cl2 → NiHCp + SiHCl2CH2CHCH2 (Cp is cyclopentadienyl, C5H5) (NiHCp as a triplet)", "note": "Its own record has doubts.", "ωB97M-V": 71.8, "PW6B95-D3(BJ)": 65.4, "PBE0-D3(BJ)": 57.3, "r²SCAN-D4": 84.1}, {"member": "Ni(CH2CHCH2)Cp + SiH2I2 → NiCpI + SiH2ICH2CHCH2 (Cp is cyclopentadienyl, C5H5) (NiCpI as a triplet)", "note": "Its own record has doubts.", "ωB97M-V": 78.7, "PW6B95-D3(BJ)": 69.5, "PBE0-D3(BJ)": 63.1, "r²SCAN-D4": 106.9}, {"member": "Ni(CH2CHCH2)Cp + SiH3N(CH3)2 → Ni(N(CH3)2)Cp + SiH3CH2CHCH2 (Cp is cyclopentadienyl, C5H5) (Ni(N(CH3)2)Cp as a triplet)", "note": "Its own record has doubts.", "ωB97M-V": 106.5, "PW6B95-D3(BJ)": 107.1, "PBE0-D3(BJ)": 100.1, "r²SCAN-D4": 137.7}, {"member": "Ni(CH2CHCH2)Cp + SiH4 → Ni(SiH3)Cp + CH3CHCH2 (Cp is cyclopentadienyl, C5H5) (Ni(SiH3)Cp as a triplet)", "note": "Its own record has doubts.", "ωB97M-V": 79.7, "PW6B95-D3(BJ)": 84.8, "PBE0-D3(BJ)": 69.5, "r²SCAN-D4": 60.5}, {"member": "Ni(CH2CHCH2)Cp + SiHCl3 → Ni(SiCl3)Cp + CH3CHCH2 (Cp is cyclopentadienyl, C5H5) (Ni(SiCl3)Cp as a triplet)", "note": "Its own record has doubts.", "ωB97M-V": 53.1, "PW6B95-D3(BJ)": 58.4, "PBE0-D3(BJ)": 44.8, "r²SCAN-D4": 33.7}], "agreement": {"margin": 4.0, "all methods": {"on_each_member's_sign": {"agree": 30, "disagree": 0}, "on_each_pair's_order": {"agree": 288, "disagree": 77, "too_close_to_tell": 70}}, "PW6B95-D3(BJ) against ωB97M-V": {"on_each_member's_sign": {"agree": 30, "disagree": 0}, "on_each_pair's_order": {"agree": 359, "disagree": 4, "too_close_to_tell": 72}, "mean_difference": -0.127, "mean_absolute_difference_as_percent_of_the_mean_size": 6.1, "mean_absolute_difference_in_changes_between_members_as_percent_of_their_mean_size": 18.8}, "PBE0-D3(BJ) against ωB97M-V": {"on_each_member's_sign": {"agree": 30, "disagree": 0}, "on_each_pair's_order": {"agree": 348, "disagree": 20, "too_close_to_tell": 67}, "mean_difference": -10.0, "mean_absolute_difference_as_percent_of_the_mean_size": 15.7, "mean_absolute_difference_in_changes_between_members_as_percent_of_their_mean_size": 28.4}, "r²SCAN-D4 against ωB97M-V": {"on_each_member's_sign": {"agree": 30, "disagree": 0}, "on_each_pair's_order": {"agree": 324, "disagree": 59, "too_close_to_tell": 52}, "mean_difference": 9.32, "mean_absolute_difference_as_percent_of_the_mean_size": 27.5, "mean_absolute_difference_in_changes_between_members_as_percent_of_their_mean_size": 71.6}}}]}